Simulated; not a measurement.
{"formula": "Sr2Nb2O7", "space_group": "Cmcm", "property": "pair of antisites", "of": {"defect": "Nb and Sr on each other's sites", "charge": 0}, "method": {"name": "r²SCAN supercell, relaxed in a fixed cell", "program": "dft", "known_error": "It wasn't checked against measurement; in our tests larger cells changed it by up to 0.52 eV, and may change it by more where the two atoms aren't neighbours or leave their sites."}, "notes": ["Only the neutral defect was calculated, though in a crystal with a gap a charged one may cost less.", "An element's sites are numbered in the order in which the structure lists them.", "The remaining notes are on the crystal's structure and ground state.", "The gap in r²SCAN is typically 20 to 30% too narrow, by our tests."], "caution": "Some of these results are doubtful; see the notes after them.", "structure": {"cell": {"a": 3.968, "b": 27.192, "c": 5.706}, "sites": [["Sr", "4c", 0, 0.2881, 0.25], ["Sr", "4c", 0, 0.5528, 0.25], ["Nb", "4c", 0, 0.1608, 0.25], ["Nb", "4c", 0, 0.9444, 0.25], ["O", "4a", 0, 0, 0], ["O", "4c", 0, 0.4528, 0.25], ["O", "4c", 0, 0.6504, 0.25], ["O", "8f", 0, 0.0997, 0.0071], ["O", "8f", 0, 0.2072, 0.0117]], "relaxed_in": "r²SCAN", "starting_structure": "a guess, made by putting other elements into another crystal's structure, and relaxing or resizing it with learned potentials"}, "values": {"energy_to_exchange_two_nearby_atoms_eV": null}, "ground_state": {"method": "r²SCAN", "program": "dft", "energy_above_hull_meV_per_atom": 6, "magnetic_order": "none"}, "notes_on_the_results": {"notes": ["Another defect let the crystal relax to a form that is 4 meV per atom lower, so the crystal is unstable at 0 K, and these numbers are for the undistorted form.", "Its energy isn't settled. One Sr lies 8.8 Å away, about as far as the supercell reaches, yet its bond to one O, which is 7.3 Å from the defect, goes from 2.72 to 2.98 Å. So the distortion may be that of the defect and its copies together, and a lone one's may differ. In a supercell of 132 atoms that repeats every 11.4 Å, the calculation gave 4.04 eV for the exchange of Nb1–Sr1 (3.46 Å). A lone swap's energy in this crystal may be very different, so nothing here counts as a value. A learned potential (PET-OMat) finds the crystal itself ready to distort, which may be its own error, so DFT started from the undistorted crystal. Other minima weren't looked for, and one may be lower.", "The remaining notes are on the crystal's structure and ground state.", "The crystal lies 6 meV per atom above another structure of this formula, in space group Pna2_1."]}, "run_times": {"this_property": ["The learned potential PET-OMat, relaxations of a supercell with an antisite pair (132 atoms, 6 defect positions): 3.7 min on 16 vCPUs (AMD EPYC).", "r²SCAN relaxation in a fixed cell, 7 runs (132 atoms, 6 k-points): from 81 s (7 steps) to 3.2 min (13 steps) on 16 vCPUs (AMD EPYC), summing to 14 min.", "r²SCAN single point, 14 runs (132 atoms): from 47 s to 2.2 min (both of those: 15 k-points) on 16 vCPUs (AMD EPYC), summing to 21 min.", "r²SCAN single point, 2 runs (22 atoms): 16 s (90 k-points) and 22 s (36 k-points) on 4 vCPUs (AMD EPYC).", "Together these used 10 vCPU-hours.", "Its runs, timed or not, include those on the perfect crystal."]}}